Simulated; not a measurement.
{"material": "I4/mmm K₂MgH₄(001) on P6₃/mmc WSe₂(0001)", "family": "junctions of semiconductors and insulators", "design": {"substrate": "WSe2", "film": "K2MgH4", "fit": 1}, "method": "One abrupt interface between two stoichiometric slabs in vacuum, at 0 K, with the film strained to the substrate. Indices are on the axes of each space group's standard setting. Each crystal was relaxed beforehand in r²SCAN+rVV10 in VASP. The learned potential PET-MAD ranked its faces and endings, and with D3 chose the arrangement, and but for magnetic metals and some other magnets set the film's thinning and inner displacements and each slab's far face, which DFT holds as they are. r²SCAN+rVV10 in our DFT code (PAW, 480 eV, dipole correction) relaxed up to 6 Å on each side of the interface, and the same atoms of each slab alone, for up to three pairs of endings. The values are those of the pair with the highest work of separation less the cost of its two cuts, which is the potential's less what the bare slabs gain in DFT. Band edges are those of the unstrained bulk crystals in HSE06, plus any spin–orbit shift from r²SCAN in VASP, lined up by the atoms' potentials in each slab's middle, and followed to the interface along any field there.", "check_against_measurements": {"summary": "The valence offsets were compared with published measurements on 103 pairs, whatever face was measured, and the conduction offsets on 40, many of them derived from measured gaps. They were 0.91 and 0.93 eV off (root mean square). Half of the valence offsets were within 0.38 eV, but 19 missed by over 1 eV, and the worst by 3.9 eV. Sorted afterwards, those with a face that is said to be made neutral by a partly filled plane, or with a warning of a field, did no better than predicting no change, and those with a gap of over 6 eV were about 1.2 eV off. The work and the dipole are unchecked. About a fifth of the library was added after this comparison: most of its magnets, ordered alloys and semimetals, every crystal of over 24 atoms, and those with Pr, Nd or a noble gas.", "properties": {"valence offset": {"bar": "missed, with a mean error in a change of 0.92 eV, against a bar of 0.35 and 1.76 for predicting no change", "least_change_taken_as_resolved": "0.95 eV"}, "conduction offset": {"bar": "missed, with a mean error in a change of 0.70 eV, against a bar of 0.35 and 1.42 for predicting no change", "least_change_taken_as_resolved": "0.95 eV"}}}, "known_limit": "Our DFT code often warns that a k-mesh, which is shifted off Γ, lacks the crystal's symmetry. For 107 bulk crystals with that warning, the HSE06 gaps were within 0.1 eV of VASP's. Its effect on the slabs is untested.", "warnings": ["Nothing tests how far the two crystals would react in time, or whether this interface could be grown. Other faces, endings or oxygen contents can give very different values."], "substrate": {"formula": "WSe2", "space_group": "P6_3/mmc", "lattice_lengths_A": [3.299, 3.299, 13.083], "face": "(0001)", "cells_in_the_ending": 1, "outer_planes_before_relaxing": "Se, W at 1.7 Å", "on_the_relaxed_bare_face": "each element's outermost atom lies at a depth of 0.0 Å for Se and 1.7 Å for W", "hse06_gap_eV": 1.42, "r2scan_rvv10_gap_without_spin_orbit_coupling_eV": 1.12, "spin_orbit_coupling_included": true, "bare_ionisation_energy_eV": 5.12, "bare_electron_affinity_eV": 3.7}, "film": {"formula": "K2MgH4", "space_group": "I4/mmm", "lattice_lengths_A": [3.986, 3.986, 13.451], "face": "(001)", "cells_in_the_ending": 1, "outer_planes_before_relaxing": "KH, MgH₂ at 2.0 Å", "on_the_relaxed_bare_face": "each element's outermost atom lies at a depth of 0.0 Å for H, 0.0 Å for K and 2.0 Å for Mg", "note": "The lattice lengths are the unstrained crystal's, and the bare levels the strained film's.", "hse06_gap_eV": 4.6, "r2scan_rvv10_gap_without_spin_orbit_coupling_eV": 4.06, "spin_orbit_coupling_included": false, "bare_ionisation_energy_eV": 4.17, "bare_electron_affinity_eV": -0.43}, "fit": "3 cells of K₂MgH₄(001) on 5 of WSe₂(0001), with [1-10] along [1-100], in 47.1 Å² and 123 atoms; the film is strained by +1.4% and −2.5% in the plane and +0.4% along its normal", "values": {"valence_offset_eV": 0.4, "conduction_offset_eV": 3.59, "work_of_separation_J_per_m2": 0.28, "shortest_distance_across_A": 3.45, "interface_dipole_eV": -0.54, "alignment": "staggered (type II), with the lower conduction edge in WSe₂ and the higher valence edge in K₂MgH₄"}, "standard_errors": {}, "definitions": {"valence_offset_eV": "The film's valence edge less the substrate's.", "conduction_offset_eV": "The film's conduction edge less the substrate's.", "work_of_separation_J_per_m2": "The energy to part the interface into two relaxed slabs, with the film still strained.", "shortest_distance_across_A": "The shortest distance between an atom of the substrate and one of the film.", "interface_dipole_eV": "How far joining raises the film's levels against the substrate's, from where a common vacuum level puts them."}, "search": ["the learned potential PET-MAD, with D3's dispersion, relaxed 32 placings, and has a work of separation of 0.48 J/m² for this one", "WSe₂ ends, before relaxing and in one cell of its face, in Se, W at 1.7 Å", "K₂MgH₄ ends, before relaxing and in one cell of its face, in KH, MgH₂ at 2.0 Å"], "other_endings": [], "bonding": "shortest distance across 3.45 Å (H–Se, the film's atom first); contacts within 1.17 times their covalent radii and 0.7 Å of both atoms' shortest: K–Se 10.6 per nm² at 3.47–3.63 Å", "structure": {"cell_A": [[0.0, 5.715, 0.0], [-8.248, -2.857, 0.0], [0.0, 0.0, 57.6]], "symbols": "Se W Se Se W Se Se W Se Se W Se Se W Se Se W Se Se W Se Se W Se Se W Se Se W Se Se W Se Se W Se Se W Se Se W Se Se W Se Se W Se Se W Se Se W Se Se W Se Se W Se H K Mg H H K H H K Mg H H K H H K Mg H H K H H K Mg H H K H H K Mg H H K H H K Mg H H K H H K Mg H H K H H K Mg H H K H H K Mg H H K H", "substrate_atoms": 60, "positions_from_the_learned_potential_A": [[-4.94, 0.95, 6.98], [-6.59, 1.9, 8.64], [-4.95, 0.95, 10.3], [-6.6, 1.9, 13.62], [-4.95, 0.95, 15.29], [-6.6, 1.9, 16.95], [-4.95, 0.95, 20.16], [-6.6, 1.9, 21.83], [-4.95, 0.95, 23.49], [-6.62, 1.9, 26.8], [-4.97, 0.95, 28.46], [-6.62, 1.9, 30.12], [-1.64, 0.95, 6.98], [-3.3, 1.9, 8.64], [-1.65, 0.95, 10.3], [-3.3, 1.9, 13.62], [-1.65, 0.95, 15.29], [-3.3, 1.9, 16.95], [-1.65, 0.95, 20.16], [-3.3, 1.9, 21.83], [-1.65, 0.95, 23.49], [-3.32, 1.9, 26.8], [-1.67, 0.95, 28.46], [-3.32, 1.9, 30.12], [-3.29, 3.8, 6.98], [-4.95, -0.96, 8.64], [-3.3, 3.8, 10.3], [-4.95, -0.95, 13.62], [-3.3, 3.81, 15.29], [-4.95, -0.95, 16.95], [-3.3, 3.81, 20.16], [-4.95, -0.95, 21.83], [-3.3, 3.81, 23.49], [-4.97, -0.96, 26.8], [-3.32, 3.81, 28.46], [-4.97, -0.96, 30.11], [-6.59, -1.91, 6.98], [-8.24, -0.96, 8.64], [-6.59, -1.91, 10.3], [-0.0, 1.9, 13.62], [-6.6, -1.9, 15.29], [-0.0, 1.9, 16.95], [-6.6, -1.9, 20.16], [-0.0, 1.9, 21.83], [-6.6, -1.9, 23.49], [-0.02, 1.9, 26.8], [-6.62, -1.91, 28.46], [-0.03, 1.9, 30.11], [-8.24, 0.95, 6.98], [-1.65, 4.76, 8.64], [-8.24, 0.95, 10.3], [-1.65, 4.76, 13.62], [-0.0, 3.81, 15.29], [-1.65, 4.76, 16.95], [-0.0, 3.81, 20.16], [-1.65, 4.76, 21.83], [-0.0, 3.81, 23.49], [-1.67, 4.76, 26.8], [-0.02, 3.81, 28.46], [-1.66, 4.76, 30.11], [-7.72, 0.46, 50.62], [-7.72, -2.39, 50.58], [-7.72, 0.47, 48.64], [-0.84, 4.76, 48.62], [-6.34, 1.89, 48.62], [-7.72, -2.39, 46.7], [-7.72, 0.47, 46.64], [-7.71, -2.39, 43.93], [-7.71, 0.47, 43.88], [-7.71, -2.39, 41.92], [-6.34, 1.9, 41.92], [-0.84, 4.76, 41.92], [-7.71, 0.47, 39.97], [-7.71, -2.39, 39.92], [-7.71, 0.47, 37.25], [-7.72, -2.39, 37.12], [-7.71, 0.46, 35.22], [-0.84, 4.75, 35.27], [-6.34, 1.9, 35.28], [-7.71, -2.4, 33.21], [-7.71, 0.47, 33.29], [-4.97, 3.32, 50.62], [-4.97, 0.46, 50.58], [-4.97, 3.32, 48.64], [-6.34, -0.96, 48.62], [-3.59, -0.96, 48.62], [-4.97, 0.47, 46.7], [-4.97, 3.33, 46.64], [-4.97, 0.47, 43.93], [-4.97, 3.33, 43.88], [-4.97, 0.47, 41.92], [-3.59, -0.96, 41.92], [-6.34, -0.96, 41.92], [-4.97, 3.33, 39.97], [-4.97, 0.47, 39.92], [-4.96, 3.33, 37.25], [-4.97, 0.47, 37.13], [-4.96, 3.33, 35.22], [-6.33, -0.96, 35.27], [-3.59, -0.96, 35.27], [-4.96, 0.49, 33.22], [-4.96, 3.31, 33.29], [-2.22, 0.46, 50.62], [-2.22, 3.32, 50.58], [-2.22, 0.47, 48.64], [-3.59, 1.9, 48.62], [-0.84, 1.89, 48.62], [-2.22, 3.32, 46.7], [-2.22, 0.47, 46.64], [-2.22, 3.33, 43.93], [-2.22, 0.47, 43.88], [-2.22, 3.33, 41.92], [-0.84, 1.9, 41.92], [-3.59, 1.9, 41.92], [-2.22, 0.47, 39.97], [-2.22, 3.33, 39.92], [-2.21, 0.47, 37.25], [-2.22, 3.32, 37.13], [-2.21, 0.46, 35.22], [-3.59, 1.9, 35.28], [-0.83, 1.89, 35.28], [-2.21, 3.31, 33.22], [-2.22, 0.47, 33.3]], "relaxed_positions_A": [[-4.94, 0.95, 6.98], [-6.59, 1.9, 8.64], [-4.95, 0.95, 10.3], [-6.6, 1.9, 13.62], [-4.95, 0.95, 15.29], [-6.6, 1.9, 16.95], [-4.95, 0.95, 20.16], [-6.6, 1.9, 21.83], [-4.95, 0.95, 23.49], [-6.62, 1.9, 26.76], [-4.97, 0.95, 28.43], [-6.62, 1.89, 30.1], [-1.64, 0.95, 6.98], [-3.3, 1.9, 8.64], [-1.65, 0.95, 10.3], [-3.3, 1.9, 13.62], [-1.65, 0.95, 15.29], [-3.3, 1.9, 16.95], [-1.65, 0.95, 20.16], [-3.3, 1.9, 21.83], [-1.65, 0.95, 23.49], [-3.32, 1.9, 26.76], [-1.67, 0.94, 28.43], [-3.32, 1.89, 30.1], [-3.29, 3.8, 6.98], [-4.95, -0.96, 8.64], [-3.3, 3.8, 10.3], [-4.95, -0.95, 13.62], [-3.3, 3.81, 15.29], [-4.95, -0.95, 16.95], [-3.3, 3.81, 20.16], [-4.95, -0.95, 21.83], [-3.3, 3.81, 23.49], [-4.97, -0.96, 26.76], [-3.32, 3.8, 28.43], [-4.97, -0.97, 30.09], [-6.59, -1.91, 6.98], [-8.24, -0.96, 8.64], [-6.59, -1.91, 10.3], [0.0, 1.9, 13.62], [-6.6, -1.9, 15.29], [0.0, 1.9, 16.95], [-6.6, -1.9, 20.16], [0.0, 1.9, 21.83], [-6.6, -1.9, 23.49], [-0.02, 1.89, 26.76], [-6.62, -1.92, 28.43], [-0.03, 1.9, 30.1], [-8.24, 0.95, 6.98], [-1.65, 4.76, 8.64], [-8.24, 0.95, 10.3], [-1.65, 4.76, 13.62], [0.0, 3.81, 15.29], [-1.65, 4.76, 16.95], [0.0, 3.81, 20.16], [-1.65, 4.76, 21.83], [0.0, 3.81, 23.49], [-1.67, 4.75, 26.76], [-0.02, 3.8, 28.43], [-1.67, 4.75, 30.1], [-7.72, 0.46, 50.66], [-7.72, -2.4, 50.63], [-7.72, 0.46, 48.68], [-0.84, 4.75, 48.67], [-6.34, 1.89, 48.66], [-7.72, -2.39, 46.74], [-7.72, 0.47, 46.68], [-7.71, -2.39, 43.97], [-7.71, 0.47, 43.92], [-7.71, -2.39, 41.96], [-6.34, 1.9, 41.96], [-0.84, 4.75, 41.96], [-7.71, 0.47, 40.01], [-7.71, -2.39, 39.96], [-7.71, 0.47, 37.23], [-7.72, -2.39, 37.17], [-7.72, 0.47, 35.22], [-0.84, 4.75, 35.22], [-6.34, 1.9, 35.22], [-7.71, -2.4, 33.25], [-7.72, 0.47, 33.23], [-4.97, 3.32, 50.66], [-4.97, 0.46, 50.63], [-4.97, 3.32, 48.68], [-6.34, -0.96, 48.67], [-3.59, -0.97, 48.66], [-4.97, 0.46, 46.74], [-4.97, 3.33, 46.68], [-4.97, 0.47, 43.97], [-4.97, 3.32, 43.92], [-4.97, 0.47, 41.96], [-3.59, -0.96, 41.96], [-6.34, -0.96, 41.96], [-4.97, 3.32, 40.01], [-4.97, 0.47, 39.96], [-4.97, 3.33, 37.23], [-4.97, 0.47, 37.17], [-4.97, 3.33, 35.22], [-6.34, -0.96, 35.22], [-3.59, -0.96, 35.22], [-4.97, 0.49, 33.24], [-4.97, 3.31, 33.23], [-2.22, 0.46, 50.66], [-2.22, 3.32, 50.63], [-2.22, 0.46, 48.68], [-3.59, 1.9, 48.67], [-0.84, 1.89, 48.66], [-2.22, 3.32, 46.74], [-2.22, 0.47, 46.68], [-2.22, 3.32, 43.97], [-2.22, 0.47, 43.92], [-2.22, 3.32, 41.96], [-0.84, 1.9, 41.96], [-3.59, 1.9, 41.96], [-2.22, 0.47, 40.01], [-2.22, 3.32, 39.96], [-2.22, 0.47, 37.23], [-2.22, 3.32, 37.18], [-2.22, 0.47, 35.22], [-3.59, 1.9, 35.22], [-0.84, 1.9, 35.22], [-2.22, 3.32, 33.25], [-2.22, 0.47, 33.23]], "largest_force_eV_per_A": 0.017}, "run_times": ["structure search with the learned potential PET-MAD and D3 (123 atoms): 84 s on 16 vCPUs (AMD EPYC).", "r²SCAN+rVV10 potentials and edges of a bulk crystal in our DFT code, 2 runs (6 to 7 atoms): 5 to 6 s each on 16 vCPUs (AMD EPYC).", "HSE06 band edges of a bulk crystal in our DFT code, 2 runs (6 to 7 atoms): 7 to 15 s each on 16 vCPUs (AMD EPYC).", "r²SCAN+rVV10 relaxation of a slab in our DFT code, 3 runs (60 to 123 atoms): 35 to 282 s each on 16 vCPUs (AMD EPYC).", "r²SCAN+rVV10 single point of a slab in our DFT code, 3 runs (60 to 123 atoms): 23 to 171 s each on 16 vCPUs (AMD EPYC, Intel Xeon)."]}